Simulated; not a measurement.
{"formula": "Fr2CmO3", "space_group": "Cmc2_1", "property": "magnetic ground state among collinear orders", "method": {"name": "r²SCAN", "program": "dft", "known_error": "On compounds of Ce, Yb and the actinides in our tests, it told rightly whether a magnet has a net moment or is an antiferromagnet in 29 of 41, and gave moments to 30 of 43 that have no magnetic order."}, "notes": ["The moments are spins alone, and a site's is that within a sphere whose radius is about 0.4 of its atom's shortest bond.", "A label such as O1 counts that element's sites, in the structure's order.", "The values with spin–orbit coupling rest on a further run, with no atom moved and the spins started along c. All the others leave it out.", "The polarisation is averaged over about 0.1 eV.", "Nearly all the compounds of Cm and Fr from which the hull is built are copies of like elements' compounds, so a missing competing phase is likelier than usual.", "Without a U, r²SCAN can turn an insulating oxide or halide with moments into a metal.", "r²SCAN can choose the wrong magnetic order in a metal."], "caution": "Some of these results are doubtful; see the notes after them.", "values": {"magnetic_order": "ferromagnetic", "kind_of_order_is_decided_in_this_method": false, "net_moment_μB_per_formula_unit": 6.0, "magnetisation_T": 0.47, "site_moments_μB": {"Cm": 5.52, "O1": -0.04, "O2": -0.2}, "spin_polarisation_at_fermi_level_percent": 100, "whole_band_gap_of_the_insulating_spin_eV": 3.23, "with_spin_orbit": {"sizes_of_spin_moments_μB": {"Cm": 5.3, "O": {"from": 0.04, "to": 0.17}}, "net_spin_moment_μB_per_formula_unit": 5.84}, "without_it_on_the_same_k_points": {"sizes_of_spin_moments_μB": {"Cm": 5.52, "O": {"from": 0.04, "to": 0.2}}, "net_spin_moment_μB_per_formula_unit": 6.0}, "list_of_orders": [{"order": "parallel spins", "energy_meV_per_magnetic_atom": 0}, {"order": "spins opposed in none of the Cm–Cm pairs at 3.49 Å and all at 7.06 Å", "energy_meV_per_magnetic_atom": 1.8}, {"order": "spins opposed in none of the Cm–Cm pairs at 3.49 Å and half at 7.06 Å", "energy_meV_per_magnetic_atom": 2.5}, {"order": "spins opposed in 1/4 of the Cm–Cm pairs at 3.49 Å and all at 7.06 Å", "energy_meV_per_magnetic_atom": 29}, {"order": "spins opposed in all of the Cm–Cm pairs at 3.49 Å and all at 7.06 Å", "energy_meV_per_magnetic_atom": 110}]}, "structure": {"cell": {"a": 11.823, "b": 7.716, "c": 6.559}, "sites": [["Fr", "8b", 0.163, 0.1377, 0], ["Cm", "4a", 0, 0.4232, 0.4604], ["O", "4a", 0, 0.1585, 0.4108], ["O", "8b", 0.117, 0.4848, 0.7191]], "relaxed_in": "r²SCAN", "starting_structure": "a guess, made by putting other elements into another crystal's structure, with its cell estimated from like compounds, by learned potentials and a fit to DFT's volumes"}, "ground_state": {"method": "r²SCAN", "program": "dft", "energy_above_hull_meV_per_atom": 0}, "notes_on_the_results": {"notes": ["By their coarse meshes of k-points, the list's energies can be several meV off.", "The magnetic order is undecided, since the lowest states are too close to rank with confidence. One of them has opposed spins and no net moment, and the values are for another.", "This is the lowest state found from ten collinear starts. The list's distances and energies, per Cm, are from rougher runs with fewer k-points, on the structure relaxed from parallel spins. With the full k-points, and relaxed only where that promised a gain, the best other state lies 1.7 meV per Cm higher. The list leaves out further states, from +49 up.", "It is a half-metal, with its gap in the minority spin."]}}